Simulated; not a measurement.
{"series": "The size of Hf on a site of Al in crystals with a gap, at the charge -1", "what_changes": "the host", "about": "These values are gathered from the members' own records, and the series may have further members that aren't given here. A pair of members is compared in the methods that have both. The methods disagree on it if two put it in opposite orders, each by more than any stated margin, and it's otherwise too close to tell if one is within that margin. Signs are counted likewise. A percentage is null where the mean size is within the margin. Agreement between methods doesn't show that they're right.", "quantities": [{"quantity": "the relaxation volume with the Fermi level tied to the valence band's edge, in Å³", "methods_and_checks": ["Plane-wave PAW DFT, from supercells' stresses, with each method on its own lattice. Against measurements, and as a share of their mean size, HSE06 missed the volumes of 12 dopants in Si, Ge, GaAs and diamond by 20% on average, the pressure shifts of 16 levels in Si, Ge, GaAs and InP by 19%, and the traceless dipoles of 6 defects in Si and diamond by 26%, with every clear sign right. Most of those levels' shifts are largely the band's own. No other host was checked, and so no oxide or nitride."], "members": [{"member": "wurtzite AlN", "HSE06": 11.2, "DD-r²SCAN": 11.2, "r²SCAN": 11.2}, {"member": "α-Al2O3", "HSE06": 17.0, "DD-r²SCAN": 16.7, "r²SCAN": 16.9}, {"member": "θ-Al2O3", "HSE06": 13.1, "DD-r²SCAN": 12.8, "r²SCAN": 13.0}], "agreement": {"margin": 0.7, "all methods": {"on_each_member's_sign": {"agree": 3, "disagree": 0}, "on_each_pair's_order": {"agree": 3, "disagree": 0}}, "DD-r²SCAN against HSE06": {"on_each_member's_sign": {"agree": 3, "disagree": 0}, "on_each_pair's_order": {"agree": 3, "disagree": 0}, "mean_difference": -0.2, "mean_absolute_difference_as_percent_of_the_mean_size": 1.5, "mean_absolute_difference_in_changes_between_members_as_percent_of_their_mean_size": 5.2}, "r²SCAN against HSE06": {"on_each_member's_sign": {"agree": 3, "disagree": 0}, "on_each_pair's_order": {"agree": 3, "disagree": 0}, "mean_difference": -0.0667, "mean_absolute_difference_as_percent_of_the_mean_size": 0.5, "mean_absolute_difference_in_changes_between_members_as_percent_of_their_mean_size": 1.7}}}]}